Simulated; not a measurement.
{"material": "amorphous Al₆₄Si₃₆ oxynitride with 9% N", "family": "silicate, aluminate and oxynitride glasses", "design": {"Al": 64, "Mg": 0, "Sr": 0, "La": 0, "Y": 0, "Sc": 0, "Ta": 0, "Ti": 0, "nitrogen": 9}, "nominal_atomic_percent": {"Al": 24.54, "Si": 13.81, "O": 56.1, "N": 5.55}, "method": "One small cell of this glass, which a learned potential quenched from the melt. r²SCAN in the DFT code relaxed the atoms without spin, in a cell whose volume the potential had set, and HSE06 was run on the result. A gap lies between a cell's highest filled and lowest empty levels at Γ, so tail and defect states count. The formation energy is from the elements' crystals and O₂ and N₂ molecules, with no correction. The quench is many orders of magnitude faster than any real melt's, and the glass has no hydrogen or pores, so a deposited film may be denser or lighter. This composition may crystallise, unmix or lose nitrogen when it is really melted.", "check_against_measurements": "None of these values has been checked against measurements.", "atoms_in_the_cell": {"Al": 19, "N": 5, "O": 43, "Si": 11}, "shows_crystalline_order": false, "formation_energy_ev_per_atom": -2.83, "r2scan_gap_ev": 3.719, "hse06_gap_ev": 4.666, "relaxation": {"converged": true, "steps": 6, "energy_change_ev": -0.08, "largest_force_left_ev_per_angstrom": 0.042}, "structure_from_the_learned_potential": {"cubic_cell_side_angstrom": 9.896, "positions_angstrom": {"Al": [[1.183, 5.374, 1.906], [8.09, 0.058, 9.291], [8.771, 5.698, 5.17], [6.766, 0.496, 6.41], [6.736, 4.222, 0.064], [3.231, 1.037, 1.056], [8.166, 6.667, 0.666], [2.778, 3.038, 3.83], [7.061, 7.962, 5.014], [4.024, 8.76, 5.675], [3.946, 5.544, 0.581], [2.951, 7.974, 2.531], [7.951, 6.774, 8.005], [5.066, 5.263, 4.9], [9.845, 9.755, 6.972], [0.81, 5.16, 9.198], [1.766, 0.095, 4.553], [0.812, 2.235, 2.309], [8.878, 0.603, 4.512]], "N": [[7.601, 0.626, 1.118], [9.661, 0.72, 8.579], [6.546, 2.701, 3.026], [5.838, 6.787, 4.185], [4.078, 6.669, 1.974]], "O": [[0.313, 9.238, 3.68], [1.411, 3.875, 2.815], [4.474, 5.901, 8.876], [4.458, 1.2, 9.727], [9.662, 6.244, 8.092], [2.873, 2.903, 5.562], [8.745, 8.126, 1.785], [6.082, 3.959, 5.437], [0.541, 5.867, 5.648], [7.539, 1.719, 5.317], [3.878, 2.218, 2.287], [0.909, 8.296, 6.809], [1.232, 7.013, 2.674], [0.466, 3.506, 8.824], [5.75, 9.165, 5.659], [7.985, 8.113, 9.201], [2.08, 6.04, 7.875], [4.748, 1.663, 7.109], [7.424, 5.627, 9.191], [3.009, 0.348, 5.892], [8.01, 3.339, 0.907], [2.796, 9.376, 1.571], [6.156, 3.105, 8.788], [1.869, 1.499, 3.485], [3.998, 5.491, 6.213], [2.222, 5.144, 0.493], [6.7, 0.614, 8.208], [7.662, 6.67, 6.287], [6.037, 8.456, 1.965], [3.827, 7.875, 7.14], [1.498, 1.798, 0.674], [2.974, 8.564, 4.221], [7.61, 9.421, 3.733], [0.413, 0.83, 5.574], [9.091, 1.812, 2.932], [5.139, 4.196, 1.062], [8.719, 7.047, 4.038], [4.231, 4.198, 3.604], [8.483, 4.123, 4.551], [2.234, 1.788, 7.991], [6.865, 6.088, 1.708], [9.722, 5.733, 0.802], [8.237, 9.353, 6.178]], "Si": [[7.428, 9.208, 2.128], [7.766, 2.131, 1.916], [7.178, 3.188, 4.606], [0.875, 6.713, 6.95], [5.674, 6.914, 2.501], [0.888, 1.958, 8.938], [5.458, 1.707, 8.606], [3.155, 1.789, 6.662], [5.061, 3.32, 2.459], [9.752, 7.826, 3.095], [3.724, 6.329, 7.533]]}}, "structure_relaxed_by_dft": {"cubic_cell_side_angstrom": 9.896, "positions_angstrom": {"Al": [[1.188, 5.383, 1.904], [8.093, 0.056, 9.29], [8.798, 5.701, 5.179], [6.753, 0.517, 6.404], [6.734, 4.188, 0.021], [3.238, 1.024, 1.055], [8.141, 6.649, 0.688], [2.801, 3.036, 3.825], [7.06, 7.966, 5.044], [4.037, 8.733, 5.641], [3.957, 5.556, 0.581], [2.944, 7.976, 2.513], [7.951, 6.751, 8.016], [5.073, 5.259, 4.936], [9.85, 9.759, 6.974], [0.814, 5.159, 9.204], [1.771, 0.083, 4.554], [0.827, 2.237, 2.307], [8.884, 0.604, 4.519]], "N": [[7.573, 0.63, 1.107], [9.658, 0.728, 8.578], [6.552, 2.722, 3.024], [5.799, 6.818, 4.229], [4.072, 6.658, 1.992]], "O": [[0.303, 9.255, 3.673], [1.422, 3.877, 2.814], [4.481, 5.91, 8.874], [4.466, 1.21, 9.737], [9.66, 6.228, 8.11], [2.91, 2.883, 5.553], [8.714, 8.13, 1.783], [6.104, 3.963, 5.464], [0.563, 5.853, 5.667], [7.568, 1.742, 5.326], [3.873, 2.225, 2.292], [0.869, 8.282, 6.81], [1.214, 7.026, 2.659], [0.466, 3.505, 8.844], [5.755, 9.189, 5.646], [7.984, 8.108, 9.192], [2.083, 6.052, 7.887], [4.761, 1.645, 7.098], [7.408, 5.63, 9.217], [3.015, 0.326, 5.881], [8.009, 3.315, 0.875], [2.784, 9.364, 1.546], [6.148, 3.102, 8.736], [1.876, 1.496, 3.48], [3.987, 5.443, 6.233], [2.225, 5.149, 0.497], [6.7, 0.611, 8.204], [7.674, 6.664, 6.299], [6.001, 8.474, 1.987], [3.842, 7.855, 7.107], [1.509, 1.799, 0.67], [2.958, 8.557, 4.201], [7.606, 9.455, 3.723], [0.425, 0.837, 5.578], [9.093, 1.831, 2.91], [5.16, 4.183, 1.05], [8.724, 7.063, 4.055], [4.253, 4.209, 3.607], [8.492, 4.145, 4.519], [2.231, 1.788, 7.97], [6.857, 6.102, 1.76], [9.708, 5.715, 0.82], [8.234, 9.36, 6.166]], "Si": [[7.392, 9.22, 2.13], [7.759, 2.133, 1.907], [7.186, 3.203, 4.609], [0.87, 6.704, 6.973], [5.659, 6.927, 2.536], [0.893, 1.959, 8.933], [5.454, 1.696, 8.597], [3.17, 1.763, 6.648], [5.06, 3.331, 2.457], [9.739, 7.841, 3.082], [3.722, 6.315, 7.525]]}}, "run_times": ["a learned potential's quench at 7 K/ps in LAMMPS, 4 melts to a run, 4 runs (399 atoms): 3,875 to 6,400 s each on 4 vCPUs (AMD EPYC).", "a learned potential's quench of 6 small cells in LAMMPS (81 atoms): 219 s on 4 vCPUs (AMD EPYC).", "r²SCAN relaxation, 6 runs (78 to 81 atoms): 11 to 35 s each on 16 vCPUs (AMD EPYC).", "r²SCAN single point, 6 runs (78 to 81 atoms): 5 to 18 s each on 16 vCPUs (AMD EPYC, Intel Xeon).", "HSE06 single point, 6 runs (78 to 81 atoms): 21 to 51 s each on 16 vCPUs (Intel Xeon)."]}